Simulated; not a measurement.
{"formula": "La2Ni15Ag2", "space_group": "R-3m", "property": "plasma frequency and Fermi velocity", "method": {"name": "r²SCAN", "program": "The DFT code and BoltzTraP2 26.3.1", "known_error": "In our tests on 28 metals, its plasma frequencies missed the measured ones by 13% in the median and were mostly too high, most of all in the magnets Fe and FeSn, at 1.7 and 2.6 times the measured."}, "notes": ["BoltzTraP2 interpolated the bands from 4879 irreducible k-points. The sums over the Fermi surface are at 300 K, without spin–orbit coupling. The plasma frequency is Drude's, unscreened. All electrons are taken to have one mean free path λ, which isn't calculated. Correlations that make electrons heavier are left out.", "These are the figures of the magnetic order that is given, and can change much with that order.", "The remaining notes are on the crystal's structure and ground state.", "r²SCAN can give a metal moments that are too large, or that the real one lacks, and can choose the wrong order."], "structure": {"cell": {"a": 8.496, "c": 12.2}, "sites": [["La", "6c", 0, 0, 0.348], ["Ni", "9d", 0.5, 0, 0.5], ["Ni", "18f", 0.2967, 0, 0], ["Ni", "18h", 0.1677, 0.8323, 0.1772], ["Ag", "6c", 0, 0, 0.1041]], "relaxed_in": "r²SCAN", "starting_structure": "a guess, made by putting other elements into a known structure and scaling its cell"}, "values": {"plasma_frequency_eV": 2.83, "rms_fermi_velocity_1e5_m_per_s": 1.86, "resistivity_times_mean_free_path_1e-16_ohm_m2": 16.4, "lowest_plasma_frequency_eV": 2.81, "highest_plasma_frequency_eV": 2.88, "resistivity_times_mean_free_path_along_best_axis_1e-16_ohm_m2": 15.4, "resistivity_times_mean_free_path_along_worst_axis_1e-16_ohm_m2": 16.9, "spin_polarisation_of_current_percent": 48}, "ground_state": {"method": "r²SCAN", "program": "dft", "energy_above_hull_meV_per_atom": 84, "magnetic_order": "ferromagnetic"}, "notes_on_the_results": {"notes": ["The plasma frequency is 2.81 eV in the ab plane and 2.88 along c, with a root mean square of 2.83.", "The resistivity times λ is 16.9 × 10⁻¹⁶ Ω m² in the ab plane and 15.4 along c, with a harmonic mean of 16.4.", "The mean plasma frequency is 2.44 eV for the majority spin and 1.44 eV for the minority spin, which add in squares. In these sums the two spins have 0.16 and 1.03 states per eV and atom, with root-mean-square velocities of 4.35 and 1.02 × 10⁵ m/s. With one relaxation time, the current's spin polarisation is 48%, in favour of the majority spin."]}, "run_times": {"this_property": ["r²SCAN single point with band energies, 45 runs (19 atoms, 400 k-points, spin-polarised): from 61 s (bands at 244 k-points) to 3.3 min (bands at 160 k-points) on 16 vCPUs, summing to 82 min.", "BoltzTraP2, band interpolation and Boltzmann transport, 5 runs (19 atoms, 26 bands): from 8 s (50 irreducible k-points) to 40 s (1,794 irreducible k-points) on 4 vCPUs (AMD EPYC), summing to 75 s.", "BoltzTraP2, band interpolation and Boltzmann transport (19 atoms, 26 bands, 4,879 irreducible k-points): 2.2 min on 32 vCPUs (AMD EPYC).", "Together these used 23 vCPU-hours."]}}